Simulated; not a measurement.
{"subject": "Segregation of B to the Σ5 (210)[001] symmetric tilt boundary of Au (fcc)", "series": ["Guests at the Σ5 (210)[001] symmetric tilt boundary of Au (fcc), in which the guest changes", "B at the grain boundaries of Au (fcc), in which the boundary changes", "B at the Σ5 (210)[001] symmetric tilt boundary of fcc metals, in which the host changes"], "method": "Plane-wave PAW r²SCAN, at a cutoff of 420 eV, with no spin–orbit coupling, zero-point energy or entropy. The periodic cell has 116 sites and one guest for every 0.76 nm² of the boundary, 8.2 Å from its images. Its size is fixed, and its second boundary, whose atoms are held, is 13.7 Å away. The learned potential PET-MAD proposed forms at the boundary from 82 starts. r²SCAN relaxed 8 of those forms, mostly the likeliest to be lowest. The perfect crystal, in a cell of 108 sites, was searched likewise. The starts had the guest both on sites and in holes, and an atom that it replaces goes to the perfect crystal. The boundary has more symmetry than the whole cell, so some of the forms that were relaxed may be near copies. Only the lowest of any that match is listed. A guest beside a vacancy wasn't tried, and a large one may lie lower there. Relaxations ran to 0.015 eV/Å, looser than the program's default, on 5 k-points with a Gaussian smearing of 0.25 eV. Each energy is a single point on 26 k-points, at a smearing of 0.15 eV, with a search for lower electronic states, extrapolated to no smearing. In those the program solves a few k-points and interpolates to the rest, which isn't its default, and the search's trials take a coarser mesh. The other cells' meshes are about as dense. The other methods are such single points on r²SCAN's lowest structures, scaled to their own volume of Au: PBEsol (330 eV, lengths × 0.9893) and RPBE (330 eV, lengths × 1.0183). Neighbours are an element's atoms up to 1.25 times as far as its nearest. A segregation energy is a form's energy less that of the guest's lowest form in the perfect crystal, so a negative one means that the boundary binds it. Whether the guest would dissolve or precipitate isn't tested.", "known_errors": "In our tests on 14 cases in metals, twice the area moved the lowest segregation energy by 0.04 eV on average (6% of the mean size, and at most 0.20 eV), and the change in the work of separation by 0.05 eV on average (5% of the mean size, and at most 0.39 eV). Harder searches on other potentials found a form over 0.05 eV lower, in the bulk or at the boundary, in none of 40 random cases, and on the faces in 1 of 40.", "lab_check": "This sort missed its lab check, of segregation energies in metals. Differences between guests' enthalpies in one metal were off by 0.43 eV, or 139% of their measured size. The median of three of our higher-energy boundaries stood for a polycrystal. Ours is the lowest site's energy at 0 K, while a measurement is made hot, and averages over many sites.", "clean_boundary": {"method": "r²SCAN", "crystal": "fcc", "sigma": 5, "disorientation_deg": 36.87, "energy_J_m2": 0.393, "excess_volume_A": 0.35, "work_of_separation_J_m2": 1.65, "roomiest_hole_radius_A": 2.23, "roomiest_hole_radius_in_the_bulk_A": 2.06, "repeat_in_coincidence_cells": 4, "found_by": "A search of 22,169 trials on interatomic potentials, ranked by the learned PET-MAD, varied the grains' slide, the boundary's number of atoms and its repeat, at the crystal's composition. r²SCAN relaxed the lowest candidates, and this is the lowest of those that ended soundly, or the simplest that ties with it. Another form lies within 3% of its energy."}, "in_the_perfect_crystal": [{"form": "interstitial", "r²SCAN": {"nearest_site_of_the_clean_cell_A": 2.06, "guest_to_neighbours_A": {"Au": [2.17, 2.17, 2.17, 2.17, 2.17, 2.17]}, "guest_Voronoi_volume_A3": 10.2, "largest_move_of_the_host_A": 0.11, "guest_Bader_charge_e": 0.45}}, {"form": "off its site, with one Au site left empty 3.5 Å away", "r²SCAN": {"site_without_the_guest": {"neighbours": "12 Au at a mean 2.92 Å", "Voronoi_volume_A3": 17.5}, "guest_off_that_site_A": 3.54, "guest_to_neighbours_A": {"Au": [2.15, 2.15, 2.16, 2.18, 2.18, 2.18]}, "guest_Voronoi_volume_A3": 10.2, "largest_move_of_the_host_A": 0.14, "guest_Bader_charge_e": 0.45, "above_the_lowest_eV": 0.3}}], "at_the_boundary": [{"form": "interstitial, 1.0 Å from the plane", "r²SCAN": {"nearest_site_of_the_clean_cell_A": 2.0, "guest_to_neighbours_A": {"Au": [2.18, 2.2, 2.21, 2.23, 2.25, 2.26]}, "guest_Voronoi_volume_A3": 11.4, "largest_move_of_the_host_A": 0.24, "guest_Bader_charge_e": 0.42, "segregation_energy_eV": -0.71}}, {"form": "off its site, 0.9 Å from the plane, with one Au site left empty 3.2 Å away", "r²SCAN": {"site_without_the_guest": {"neighbours": "10 Au at a mean 2.84 Å", "Voronoi_volume_A3": 17.5}, "guest_off_that_site_A": 3.22, "guest_to_neighbours_A": {"Au": [2.16, 2.17, 2.18, 2.22, 2.24, 2.32]}, "guest_Voronoi_volume_A3": 11.0, "largest_move_of_the_host_A": 1.31, "guest_Bader_charge_e": 0.43, "segregation_energy_eV": -0.61}}, {"form": "interstitial, 0.3 Å from the plane", "r²SCAN": {"nearest_site_of_the_clean_cell_A": 1.87, "guest_to_neighbours_A": {"Au": [2.12, 2.14, 2.16, 2.2, 2.21]}, "guest_Voronoi_volume_A3": 12.1, "largest_move_of_the_host_A": 0.28, "guest_Bader_charge_e": 0.49, "segregation_energy_eV": -0.58}}, {"form": "interstitial, on the plane", "r²SCAN": {"nearest_site_of_the_clean_cell_A": 1.85, "guest_to_neighbours_A": {"Au": [2.14, 2.15, 2.17, 2.21, 2.34, 2.44]}, "guest_Voronoi_volume_A3": 11.8, "largest_move_of_the_host_A": 0.33, "guest_Bader_charge_e": 0.43, "segregation_energy_eV": -0.57}}, {"form": "interstitial, 0.6 Å from the plane", "r²SCAN": {"nearest_site_of_the_clean_cell_A": 2.0, "guest_to_neighbours_A": {"Au": [2.16, 2.21, 2.24, 2.25, 2.3, 2.35]}, "guest_Voronoi_volume_A3": 11.9, "largest_move_of_the_host_A": 0.18, "guest_Bader_charge_e": 0.41, "segregation_energy_eV": -0.56}}], "lowest_form": {"segregation_energy_eV": {"r²SCAN": -0.71, "PBEsol": -0.82, "RPBE": -0.54}, "agreement": "The methods agree on the sign. In r²SCAN, PBEsol and RPBE the boundary binds the guest. They span 0.28 eV, or 34% of the largest."}, "cohesion": {"method": "The cell is parted at the weakest cut that was found for the clean boundary (others may be as weak) by 13 Å of vacuum, with a dipole correction, and relaxed. The change in the work of separation is the guest's energy on the faces less that in its lowest form at the boundary (Rice and Wang's measure), so a positive one strengthens it and a negative one embrittles it. This is ideal brittle parting, with no plasticity, and it matters only as far as the guest gathers there. r²SCAN relaxed 5 of the potential's forms on the faces.", "lab_check": "This sort passed its lab check, of the sign of a guest's effect on cohesion in metals. Most of those measurements are loose, and the size of the change is unchecked.", "with_the_guest_in_its_lowest_form_on_or_just_under_either_face": {"form": "added, in the outermost plane of a face", "r²SCAN": {"guest_to_neighbours_A": {"Au": [2.09, 2.1, 2.11, 2.11]}, "largest_move_of_the_host_A": 0.21, "guest_Bader_charge_e": 0.48, "change_in_work_function_eV": 0.03, "segregation_energy_eV": -0.9}, "change_in_work_of_separation_eV_per_guest": {"r²SCAN": -0.2, "PBEsol": -0.1, "RPBE": -0.12}, "at_this_coverage": {"r²SCAN": {"J_m2": -0.04, "percent_of_the_clean_work": -2.6}}, "agreement": "The methods agree on the sign. In r²SCAN, PBEsol and RPBE it lowers the work of separation of the boundary. They span 0.10 eV, or 50% of the largest."}, "with_the_guest_left_where_that_cut_finds_it": {"form": "added, in the outermost plane of a face", "r²SCAN": {"guest_to_neighbours_A": {"Au": [2.05, 2.07, 2.08, 2.1]}, "largest_move_of_the_host_A": 1.79, "guest_Bader_charge_e": 0.57, "change_in_work_function_eV": 0.04, "segregation_energy_eV": -0.84}, "change_in_work_of_separation_eV_per_guest": {"r²SCAN": -0.13, "PBEsol": 0.29, "RPBE": -0.15}, "at_this_coverage": {"r²SCAN": {"J_m2": -0.03, "percent_of_the_clean_work": -1.7}}, "agreement": "The methods disagree on the sign. In r²SCAN and RPBE it lowers the work of this parting, which isn't the easiest. In PBEsol it raises the work of this parting, which isn't the easiest. They span 0.44 eV, or 152% of the largest."}}, "structure": {"about": "The lowest form at the boundary, relaxed in r²SCAN, in Å, from the guest outwards. The boundary is normal to z.", "cell": [[8.249, 0.0, 0.0], [0.0, 9.223, 0.0], [0.0, 0.0, 27.448]], "atoms": "B 0.00 0.00 0.00; Au 0.66 -1.99 0.60; Au 0.09 1.85 -1.19; Au -2.20 0.09 -0.17; Au 2.10 0.60 0.44; Au -0.15 0.14 2.24; Au -0.05 -0.92 -2.07; Au -2.03 -2.09 1.49; Au 0.43 2.87 1.56; Au -2.08 2.87 0.34; Au -2.15 -2.73 -1.27; Au 2.03 0.86 -3.07; Au -2.10 0.94 -3.05; Au 2.05 -2.84 -1.59; Au 3.62 -1.93 0.47; Au -2.11 1.89 3.22; Au 0.08 -2.85 3.25; Au 2.04 1.70 3.45; Au -0.01 -4.51 -0.45; Au 3.99 1.85 -1.22; Au -4.06 0.04 2.31; Au 4.08 -0.86 -2.13; Au 2.04 -1.02 4.11; Au 2.01 3.63 -2.25; Au -2.07 -0.96 4.13; Au 3.68 2.74 1.53; Au -2.09 3.74 -2.29; Au -0.09 -3.64 -3.22; Au -0.04 2.76 -4.03; Au -0.05 0.00 -4.90; Au -2.10 -1.80 -4.07; Au 2.10 -4.14 1.68; Au 2.02 -1.81 -4.18; Au -0.07 0.86 5.09; Au 0.02 3.65 4.21; Au -2.07 4.59 2.46; Au 4.05 -2.79 3.19; Au 4.05 -4.56 -0.46; Au -0.01 -1.88 5.99; Au 4.08 2.75 -4.04; Au 4.12 -3.66 -3.25; Au 4.10 0.00 -4.94; Au 2.02 1.83 -5.85; Au -2.10 1.84 -5.84; Au -0.05 -2.75 -5.97; Au 2.06 -3.75 5.03; Au -4.10 0.88 5.12; Au -2.09 -3.69 5.11; Au 4.06 3.68 4.16; Au -2.09 2.76 6.04; Au 2.04 2.75 6.08; Au 2.01 -4.60 -5.01; Au -2.09 -4.60 -5.04; Au 2.03 -0.02 6.92; Au -2.10 -0.91 -6.85; Au 2.02 -0.90 -6.88; Au -2.08 -0.03 6.94; Au 4.10 -1.87 5.98; Au -0.05 0.90 -7.65; Au 4.10 -2.74 -5.97; Au -0.03 3.69 -6.83; Au -0.03 1.82 7.87; Au -0.02 4.58 6.92; Au 2.04 -2.79 7.82; Au -2.10 -2.79 7.83; Au 4.08 3.69 -6.79; Au 4.09 0.90 -7.72; Au -0.03 -0.94 8.77; Au 2.01 -3.67 -7.79; Au -2.09 -3.67 -7.79; Au -0.05 -1.78 -8.76; Au 4.10 1.83 7.88; Au 4.10 4.59 6.92; Au 2.07 2.77 -8.60; Au -2.16 2.77 -8.60; Au 4.09 -0.93 8.74; Au 2.03 3.67 8.82; Au -2.10 3.67 8.81; Au 4.08 -1.85 -8.71; Au 1.99 0.00 -9.64; Au -2.08 0.00 -9.64; Au 2.02 0.92 9.71; Au -2.09 0.92 9.71; Au -0.03 -3.73 9.63; Au -0.05 1.98 -10.24; Au -0.04 -4.52 -9.62; Au 2.08 -1.85 10.56; Au -2.16 -1.85 10.55; Au -0.04 2.81 10.69; Au 1.92 -2.73 -10.57; Au -2.02 -2.73 -10.57; Au 4.09 -3.73 9.68; Au 4.08 4.60 -9.57; Au 4.08 1.78 -10.54; Au -0.04 0.09 11.55; Au 4.09 2.74 10.65; Au 2.07 3.61 -11.40; Au -2.16 3.61 -11.40; Au 4.08 -0.95 -11.41; Au 4.08 -0.02 11.52; Au -0.05 -1.44 -12.14; Au 1.48 0.96 -12.26; Au -1.58 0.96 -12.26; Au -0.05 -2.63 12.20; Au 1.99 4.60 11.59; Au -2.07 4.60 11.59; Au 1.93 1.88 12.51; Au -2.02 1.87 12.51; Au 4.07 -3.60 -12.20; Au 4.08 -2.84 12.49; Au 2.07 -1.00 13.35; Au -2.16 -1.00 13.34; Au -0.05 3.17 -13.36; Au 1.48 -3.66 -13.25; Au -1.58 -3.65 -13.25; Au 4.07 1.01 -13.31; Au 4.08 3.66 13.36"}, "run_times": ["relaxations with the learned potential PET-MAD, which propose the guest's sites, 4 runs (108 to 116 atoms): 73 to 574 s each on 16 vCPUs (AMD EPYC, Intel Xeon).", "r²SCAN relaxation, 16 runs (108 to 117 atoms): 86 to 866 s each on 8 vCPUs (AMD EPYC, AMD EPYC 9755, Intel Xeon).", "r²SCAN single point, with a search for lower electronic states, in the DFT code (108 atoms): 35 s on one H200.", "r²SCAN single point, with a search for lower electronic states, in the DFT code, 4 runs (108 to 116 atoms): 178 to 1,155 s each on 16 vCPUs (Intel Xeon, Intel Xeon 6975P-C).", "PBEsol stresses of the perfect crystal, for its lattice, in the DFT code (1 atoms): 5 s on 16 vCPUs (AMD EPYC).", "PBEsol single point, with a search for lower electronic states, in the DFT code, 6 runs (109 to 117 atoms): 18 to 28 s each on one H100.", "PBEsol single point, with a search for lower electronic states, in the DFT code (108 atoms): 21 s on one H200.", "RPBE stresses of the perfect crystal, for its lattice, in the DFT code (1 atoms): 8 s on 16 vCPUs (AMD EPYC).", "RPBE single point, with a search for lower electronic states, in the DFT code, 7 runs (108 to 117 atoms): 12 to 33 s each on one H100.", "r²SCAN single point, with a search for lower electronic states, in the DFT code, 8 runs (116 to 117 atoms): 34 to 45 s each on one H100.", "r²SCAN relaxation (116 atoms): 128 s on 16 vCPUs (AMD EPYC).", "r²SCAN relaxation, 11 runs (115 to 117 atoms): 13 to 31 s each on one H100."]}